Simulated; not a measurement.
{"property": "nucleation of a metal on a surface: a small cluster, flat against heaped", "metal": "Fe", "atoms": 6, "substrate": "bare rutile TiO₂(110)", "series": ["Fe clusters on bare rutile TiO₂(110), by the number of atoms", "Clusters of 6 atoms on bare rutile TiO₂(110), by the metal", "Clusters of 6 Fe atoms, by the substrate"], "slab": "The slab was cut from the bulk crystal, with 3 trilayers, of which the lowest is held. Its back has split water, which stands in for the crystal below. Its cell has 126 atoms. Binding on this face swings with the number of layers. The slab's highest filled level lies in its lower half, about 0.3 eV inside the upper half's gap.", "method": "Plane-wave PAW DFT, with a dipole correction, a 2×2 k-mesh and 0.03 eV of Gaussian smearing, from which the energies are extrapolated to none. r²SCAN+rVV10 (cutoff 570 eV) chose the structures. PBEsol (510 eV) and rev-vdW-DF2 (510 eV) relaxed those again wherever they give a value, with no wider search. All are on r²SCAN+rVV10's lattice. HSE06+D3(BJ) (510 eV) gives single points on r²SCAN+rVV10's structures. In the DFT code each final energy had a search for lower electronic states with collinear spins, which doesn't try every magnetic order. There is no spin–orbit, zero-point or thermal term, and no vibrations were calculated. The free atom is in each method's lowest state, which needn't be the real atom's.", "search": "The learned potentials PET-MAD-S v1.6.0 and PET-OMat-S v1.0.0 (with D3) and a third one relaxed 510 random, grown and altered starts, and any that split or came within 4.3 Å of its periodic image was dropped. r²SCAN+rVV10 at 450 eV on a 1×1 k-mesh shifted off Γ began to relax 24 of their low structures, and went on with 5, of which 2 had the full settings. A potential also chose some of the relaxations' steps, but every structure here ends on DFT's own forces (at most 0.06 eV/Å, or 0.08 in the other relaxed methods).", "definitions": "A cluster is heaped if an atom sits on top of others, or stands over 1.2 Å above one and clearly further from the slab, so an upright one counts. Any other is called flat, and can be tilted, puckered or even three-dimensional. Either may be a saddle. One under which a bond of the slab has parted counts apart, as reacted. Reactions, alloying and defects weren't searched for. But for their difference, the energies are of the lower of flat and heaped, and a positive binding is a gain.", "known_errors": "This method missed our own marks against measurements. In r²SCAN+rVV10, dimers' binding on metals had a median error of 47% (0.09 eV; always guessing the measured median gives 34%), too strong in 6 of 14, with the right sign in 10 of 11 changes over 0.1 eV. Lone atoms' binding, nearly all on metals, had a median error of 26% (0.53 eV; always guessing the measured median gives 15%), too strong in 21 of 26, with the right sign in 48 of 62 changes over 0.1 eV. Whether the flat cluster of six is the lower gave the observed wetting in 50 of 59 pairs, and wrongly said 'wets' in 9 and 'does not wet' in 0, while guessing that metals alone are wetted gets 50. No nitride, silica or passivated face was among these. A search of twice the effort from another seed, on 25 random pairs of this sort, ended over 0.1 eV lower for 8 of 129 structures and as much higher for 1 (by at most 1.2 eV, or 11% of that one's binding against free atoms). It found 6 forms that the first hadn't, and missed 3. With a denser mesh (and a metal one layer thicker) or a wider sheet, the binding per atom of 12 clusters of four against free atoms moved by at most 0.09 eV (2%). Heaped less flat moved by at most 0.11 eV (10% of its mean size), but for one case whose new search missed the lowest heap, by 2.0 eV.", "doubts": ["Some of these results are doubtful; see the notes after them."], "note": "Its flat form's atoms differ in height by 0.9 Å, so that form isn't a level layer.", "energies_eV": {"heaped less flat, for the whole cluster (positive if flat is lower)": {"r²SCAN+rVV10": -0.3, "PBEsol": -0.33, "rev-vdW-DF2": -0.32, "HSE06+D3(BJ)": -0.02}, "binding per atom, against lone adatoms": {"r²SCAN+rVV10": 0.59, "PBEsol": 0.66, "rev-vdW-DF2": 0.62, "HSE06+D3(BJ)": 0.39}, "binding of the last atom, against a lone adatom": {"r²SCAN+rVV10": 0.59, "PBEsol": 1.19, "rev-vdW-DF2": 1.19}, "energy per atom over the bulk metal": {"r²SCAN+rVV10": 1.47, "PBEsol": 1.64, "rev-vdW-DF2": 1.52}, "binding per atom, against free atoms": {"r²SCAN+rVV10": 3.42, "PBEsol": 4.02, "rev-vdW-DF2": 3.51, "HSE06+D3(BJ)": 2.45}, "binding against two clusters, of 4 and 2 atoms": {"r²SCAN+rVV10": 0.98, "PBEsol": 1.77, "rev-vdW-DF2": 1.66, "HSE06+D3(BJ)": 0.3}, "binding against two clusters, of 3 and 3 atoms": {"r²SCAN+rVV10": 1.18, "PBEsol": 1.98, "rev-vdW-DF2": 1.78}}, "agreement_on_the_sign": {"heaped less flat, for the whole cluster (positive if flat is lower)": "too close to tell, as a value is within 0.05 eV of zero", "binding per atom, against lone adatoms": "all 4 methods agree"}, "structures_in_r²SCAN+rVV10": {"surface_cell_ang": [[10.97, 0.0], [3.31, 10.46]], "flat": {"shape": "three-dimensional", "raised_atoms": 0, "distances_between_neighbours_ang": [2.27, 2.33, 2.4, 2.41, 2.42, 2.45, 2.46, 2.56, 2.64], "each_atom's_nearest_in_the_slab_ang": ["Ti 2.74", "O 1.84", "O 2.05, O 2.06", "O 1.99, O 2.10", "O 1.99, O 2.08", "O 2.06, O 2.09"], "heights_over_the_clean_slab's_highest_atom_but_H_ang": [1.56, 1.43, 0.66, 0.62, 0.63, 0.72], "largest_move_of_a_slab_atom_but_H_ang": 0.28, "bader_charge_e": 2.3, "atoms'_Hirshfeld_moments_muB": [2.9, 3.0, 3.1, 3.1, 3.1, 3.1], "moment_of_the_cell_muB": 16.6, "work_function_eV": 3.89, "binding_within_the_cluster_lifted_off_and_frozen_eV": 11.4, "binding_of_that_frozen_cluster_to_the_slab_eV": 8.8, "distance_to_its_periodic_image_ang": 6.3, "atoms_from_its_middle_ang": ["Fe -0.28 0.36 0.63", "Fe 1.07 -1.46 0.49", "Fe 2.19 0.52 -0.28", "Fe 0.62 2.39 -0.32", "Fe -2.49 0.11 -0.31", "Fe -1.11 -1.92 -0.21"], "nearest_slab_atoms_ang": ["O 1.77 -2.38 -0.94", "O -2.14 0.42 -2.23", "O 0.24 2.18 -2.26", "O 1.77 0.11 -2.25", "O -0.66 -1.66 -2.21", "O 3.93 -0.39 -0.89", "O -4.29 1.00 -0.88", "O -0.75 -3.87 -0.86", "O 0.39 4.41 -0.88", "Ti 2.24 2.10 -2.26", "Ti -2.67 -1.48 -2.38", "Ti -0.17 0.25 -2.11", "O -2.02 2.81 -0.97", "Ti -0.95 3.81 -2.18", "Ti -3.27 2.13 -2.14", "Ti 2.99 -1.46 -2.20", "Ti 0.57 -3.24 -2.22", "O -3.07 -3.36 -2.02", "O 4.23 1.97 -2.03", "O -4.57 -1.38 -2.05", "O 2.74 3.98 -2.02"]}, "heaped": {"shape": "three-dimensional", "raised_atoms": 1, "distances_between_neighbours_ang": [2.31, 2.31, 2.36, 2.36, 2.43, 2.43, 2.45, 2.47, 2.62, 2.63, 3.06], "each_atom's_nearest_in_the_slab_ang": ["O 1.98, O 2.02", "O 2.02, O 2.08", "O 1.98, O 2.02", "O 2.02, O 2.08", "Ti 3.42", "Ti 3.03"], "heights_over_the_clean_slab's_highest_atom_but_H_ang": [0.6, 0.71, 0.6, 0.71, 2.1, 1.77], "largest_move_of_a_slab_atom_but_H_ang": 0.35, "bader_charge_e": 2.25, "atoms'_Hirshfeld_moments_muB": [3.0, 3.0, 3.0, 3.0, 3.1, 3.1], "moment_of_the_cell_muB": 16.4, "work_function_eV": 3.84, "binding_within_the_cluster_lifted_off_and_frozen_eV": 12.61, "binding_of_that_frozen_cluster_to_the_slab_eV": 7.88, "distance_to_its_periodic_image_ang": 7.3, "atoms_from_its_middle_ang": ["Fe 0.21 -1.73 -0.48", "Fe 0.69 2.03 -0.37", "Fe -1.59 0.74 -0.48", "Fe 2.15 0.04 -0.37", "Fe 0.25 0.18 1.01", "Fe -1.71 -1.25 0.69"], "nearest_slab_atoms_ang": ["O -1.31 0.63 -2.44", "O 0.21 -1.44 -2.44", "O 0.18 -3.67 -1.06", "O -3.44 1.28 -1.06", "O 1.19 2.45 -2.28", "O 2.69 0.39 -2.29", "O 2.43 -1.89 -1.08", "O -1.07 2.88 -1.08", "Ti 0.64 0.47 -2.37", "Ti -2.47 2.33 -2.47", "Ti 1.47 -3.05 -2.47", "Ti -1.77 -1.29 -2.34", "Ti 3.86 -1.26 -2.23", "Ti -0.04 4.06 -2.23", "O 4.93 -0.34 -1.04", "O 1.16 4.81 -1.04", "Ti 3.09 2.26 -2.50", "O -2.25 -3.19 -2.20", "O -3.72 -1.18 -2.20"]}}, "states_in_HSE06+D3(BJ)": {"flat": {"moment_of_the_cell_muB": 16.9, "work_function_eV": 3.53}, "heaped": {"moment_of_the_cell_muB": 16.5, "work_function_eV": 3.31}, "clean slab": {"band_edges_from_the_vacuum_on_a_2x2_mesh_through_Gamma_eV": [-8.27, -4.88]}, "D3's_part_of_heaped_less_flat_which_can_jump_with_coordination_eV": 0.1}, "lone_adatom": {"binding_against_the_free_atom_eV": {"r²SCAN+rVV10": 2.83, "PBEsol": 3.36, "rev-vdW-DF2": 2.89, "HSE06+D3(BJ)": 2.05}, "in_r²SCAN+rVV10": {"each_atom's_nearest_in_the_slab_ang": ["O 1.81, O 1.81"], "heights_over_the_clean_slab's_highest_atom_but_H_ang": [0.96], "largest_move_of_a_slab_atom_but_H_ang": 0.32, "bader_charge_e": 1.03, "atoms'_Hirshfeld_moments_muB": [3.1], "moment_of_the_cell_muB": 2.5, "work_function_eV": 4.22}}, "free_atom's_unpaired_electrons": {"r²SCAN+rVV10": 4.0, "PBEsol": 4.0, "rev-vdW-DF2": 4.0, "HSE06+D3(BJ)": 4.0}, "bulk_metal_cohesive_energy_eV": {"r²SCAN+rVV10": 4.88, "PBEsol": 5.66, "rev-vdW-DF2": 5.03}, "clean_slab_in_r²SCAN+rVV10": {"band_edges_from_the_vacuum_on_a_2x2_mesh_through_Gamma_eV": [-7.53, -5.3]}, "other_runs": "Those of the lone adatom, the clean slab and the other references are in this pair's record of two atoms, and each smaller cluster's in its own.", "notes_on_the_results": {"doubts": ["The program questioned the state or energy of the lone adatom in HSE06+D3(BJ) (changed_filling, excitonic_instability), the flat cluster in HSE06+D3(BJ) (changed_filling, dispersion_reference_change, excitonic_instability) and the heaped cluster in HSE06+D3(BJ) (excitonic_instability, unfinished_search)."]}, "run_times": ["relaxations with a learned potential, and not DFT, 5 runs (132 atoms): 3 to 60 s each on one shared H100.", "search for a cluster's structures on the learned potential PET-MAD-S v1.6.0 (132 atoms): 1,722 s on 8 vCPUs (AMD EPYC).", "search for a cluster's structures on the learned potential PET-OMat-S v1.0.0 (132 atoms): 692 s on 8 vCPUs (AMD EPYC).", "r²SCAN+rVV10 points of a first look at a cluster, in the DFT code, 5 runs (132 atoms): 135 to 254 s each on 8 vCPUs (AMD EPYC).", "r²SCAN+rVV10 points of a first look at a cluster (first steps chosen on PET-MAD-S v1.6.0, corrected to them), in the DFT code, 9 runs (132 atoms): 117 to 240 s each on 8 vCPUs (AMD EPYC).", "r²SCAN+rVV10 points of a first look at a cluster (first steps chosen on PET-OMat-S v1.0.0, corrected to them), in the DFT code, 4 runs (132 atoms): 175 to 315 s each on 8 vCPUs (AMD EPYC).", "r²SCAN+rVV10 points of a first look at a cluster, in the DFT code, 5 runs (132 atoms): 14 to 19 s each on one H100.", "r²SCAN+rVV10 points of a first look at a cluster (first steps chosen on PET-MAD-S v1.6.0, corrected to them), in the DFT code (132 atoms): 26 s on one H100.", "r²SCAN+rVV10 points that relax a cluster (first steps chosen on PET-MAD-S v1.6.0, corrected to them), in the DFT code, 3 runs (132 atoms): 681 to 820 s each on 8 vCPUs (AMD EPYC).", "r²SCAN+rVV10 points that relax a cluster (first steps chosen on PET-OMat-S v1.0.0, corrected to them), in the DFT code (132 atoms): 303 s on 8 vCPUs (AMD EPYC).", "r²SCAN+rVV10 points that relax a cluster, in the DFT code (132 atoms): 556 s on 8 vCPUs (AMD EPYC).", "r²SCAN+rVV10 points that relax a cluster, with the search for lower states (first steps chosen on PET-MAD-S v1.6.0, corrected to them), in the DFT code (132 atoms): 1,684 s on 16 vCPUs (AMD EPYC).", "r²SCAN+rVV10 points that relax a cluster, with the search for lower states, in the DFT code (132 atoms): 1,827 s on 16 vCPUs (AMD EPYC).", "PBEsol points that relax a cluster, with the search for lower states (first steps chosen on PET-MAD-S v1.6.0, corrected to them), in the DFT code (132 atoms): 1,319 s on 16 vCPUs (AMD EPYC).", "rev-vdW-DF2 points that relax a cluster, with the search for lower states (first steps chosen on PET-MAD-S v1.6.0, corrected to them), in the DFT code (132 atoms): 1,205 s on 16 vCPUs (AMD EPYC).", "HSE06+D3(BJ) single point of a cluster on its slab, with the search for lower states, in the DFT code, 2 runs (132 atoms): 443 to 940 s each on one H100.", "r²SCAN+rVV10 single points of a cluster lifted off its slab, with the search for lower states, in the DFT code, 2 runs (6 atoms): 370 to 655 s each on 8 vCPUs (AMD EPYC).", "PBEsol points that relax a cluster, with the search for lower states, in the DFT code (132 atoms): 796 s on 16 vCPUs (AMD EPYC).", "rev-vdW-DF2 points that relax a cluster, with the search for lower states, in the DFT code (132 atoms): 808 s on 16 vCPUs (AMD EPYC)."]}